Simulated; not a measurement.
{"material": "Ruddlesden–Popper Sr₂TiO₄, stress-free", "wanted": "its energy against competing phases", "series": ["Ruddlesden–Popper A₂TiO₄, stress-free: A changes", "Ruddlesden–Popper Sr₂MO₄, stress-free: M changes", "Ruddlesden–Popper Srₙ₊₁TiₙO₃ₙ₊₁, stress-free: n changes"], "method": "Plane-wave PAW DFT in VASP 6.6.1 (a patched build, r10), at 0 K and without spin, in a neutral periodic cell, Sr₈Ti₄O₁₆. It has a cutoff of 600 eV, mostly the GW potentials, a correction for Pulay stress, and 8 k-points, moved a quarter of a step off Γ. The learned potential PET-MAD searched for distortions from 34 shaken starts, and PBEsol relaxed its lowest minimum. Each functional relaxed the atoms and the lattice itself, and went on downhill wherever a vibration at Γ was unstable, alone or with a strain, whose stiffness was taken from the learned potential. So only distortions with this cell's period were tried. Each other phase has its own search and relaxations, in a cell and on a k-mesh of its own. HSE06's energies are for the r²SCAN+rVV10 structures, as PBEsol's on a fine k-mesh plus the hybrid's change from it on a coarse one.", "definitions": "A formula unit is that of the undoped host, Sr₂TiO₄, with its share of any added or missing atoms. Energies have no zero-point or thermal part, and no surfaces. A cell's framework is the bonds of the cations on Ti's sites, up to 1.3 times each one's mean length. The cell counts as its phase while it keeps most of the ideal framework's bonds, gains few others, and keeps roughly its shape, so it may be tilted, distorted, or rebuilt around a dopant. Coordinations are Hoppe's effective ones. Other compounds of these elements, which weren't tried, may lie lower.", "known_errors": ["These energies have no check against measurements for such oxides.", "In four cases, finer k-meshes moved these energies by up to 1.5 meV per formula unit (6% of that difference), and HSE06's by up to 4 meV (1% of that one).", "The learned potential slightly favours polar forms. Of the first 135 cells that were searched again from another seed, two ended lower, by 1 and 4 meV per formula unit. "], "a_formula_unit_could_split_into": {"perovskite SrTiO₃": 1.0, "rock-salt SrO": 1.0}, "its energy over the compounds into which it could split, in meV per formula unit": {"r²SCAN+rVV10": -187.3, "PBEsol": -196.2, "LDA": -190.1, "HSE06": -207.7, "methods_agree_on_the_sign": "yes"}, "each_phase_in_r²SCAN+rVV10": {"Ruddlesden–Popper": {"space_group": "I4/mmm", "a_b_c_A": [3.876, 3.876, 12.556], "volume_per_formula_unit_A3": 94.31, "mean_bond_A_and_coordination": {"Sr": [2.661, 8.7], "Ti": [1.952, 6.0]}, "framework's_bonds": {"ideal": 24, "lost": 0, "new": 0}, "largest_shift_from_an_ideal_site_A": 0.04, "HSE06_gap_eV": 3.55}, "perovskite SrTiO₃": {"space_group": "Cc", "a_b_c_A": [3.899, 3.899, 3.894], "volume_per_formula_unit_A3": 59.2, "mean_bond_A_and_coordination": {"Sr": [2.743, 11.7], "Ti": [1.949, 5.9]}, "framework's_bonds": {"ideal": 24, "lost": 0, "new": 0}, "largest_shift_from_an_ideal_site_A": 0.13, "HSE06_gap_eV": 3.49}, "rock-salt SrO": {"space_group": "Fm-3m", "a_b_c_A": [5.142, 5.142, 5.142], "volume_per_formula_unit_A3": 33.99, "mean_bond_A_and_coordination": {"Sr": [2.571, 6.0]}, "framework's_bonds": {"ideal": 48, "lost": 0, "new": 0}, "largest_shift_from_an_ideal_site_A": 0.0, "HSE06_gap_eV": 4.81}}, "run_times": ["a search with the learned potential PET-MAD, 3 runs (16 to 28 atoms): 47 to 157 s each on 16 vCPUs (AMD EPYC).", "PBEsol permittivity and Born charges by perturbation theory in Quantum ESPRESSO (28 atoms): 1,833 s on 16 vCPUs (AMD EPYC).", "PBEsol forces on displaced atoms in Quantum ESPRESSO, 3 runs (28 atoms): 455 to 822 s each on 16 vCPUs (AMD EPYC, Intel Xeon)."]}